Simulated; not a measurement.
{"formula": "Mg2Pd5As2", "space_group": "P4/mmm", "property": "plasma frequency and Fermi velocity", "method": {"name": "r²SCAN", "program": "The DFT code and BoltzTraP2 26.3.1", "known_error": "In our tests on 28 metals, its plasma frequencies missed the measured ones by 13% in the median and were mostly too high, most of all in the magnets Fe and FeSn, at 1.7 and 2.6 times the measured."}, "notes": ["BoltzTraP2 interpolated the bands from 2176 irreducible k-points. The sums over the Fermi surface are at 300 K, without spin–orbit coupling. The plasma frequency is Drude's, unscreened. All electrons are taken to have one mean free path λ, which isn't calculated. Correlations that make electrons heavier are left out."], "structure": {"cell": {"a": 4.214, "c": 8.427}, "sites": [["Mg", "1a", 0, 0, 0], ["Mg", "1b", 0, 0, 0.5], ["Pd", "1c", 0.5, 0.5, 0], ["Pd", "4i", 0, 0.5, 0.2211], ["As", "2h", 0.5, 0.5, 0.3596]], "relaxed_in": "r²SCAN", "starting_structure": "a guess, made by putting other elements into a known structure and scaling its cell"}, "values": {"plasma_frequency_eV": 3.95, "rms_fermi_velocity_1e5_m_per_s": 5.7, "resistivity_times_mean_free_path_1e-16_ohm_m2": 19.5, "lowest_plasma_frequency_eV": 3.79, "highest_plasma_frequency_eV": 4.03, "resistivity_times_mean_free_path_along_best_axis_1e-16_ohm_m2": 18.1, "resistivity_times_mean_free_path_along_worst_axis_1e-16_ohm_m2": 23.1}, "ground_state": {"method": "r²SCAN", "program": "dft", "energy_above_hull_meV_per_atom": 76, "magnetic_order": "none"}, "notes_on_the_results": {"notes": ["The plasma frequency is 4.03 eV in the ab plane and 3.79 along c, with a root mean square of 3.95. On their own k-mesh, these sums have 0.31 states per eV and atom at the Fermi level.", "The resistivity times λ is 18.1 × 10⁻¹⁶ Ω m² in the ab plane and 23.1 along c, with a harmonic mean of 19.5."]}, "run_times": {"this_property": ["r²SCAN single point with band energies, 2 runs (9 atoms, 294 k-points): 12 s (bands at 60 k-points) and 14 s (bands at 140 k-points) on 4 vCPUs (AMD EPYC).", "r²SCAN single point with band energies, 8 runs (9 atoms, 294 k-points): from 12 s (bands at 320 k-points) to 31 s (bands at 858 k-points) on 16 vCPUs (Intel Xeon), summing to 2.6 min.", "BoltzTraP2, band interpolation and Boltzmann transport, 5 runs (9 atoms): from 7 s (6 bands, 60 irreducible k-points) to 38 s (7 bands, 2,176 irreducible k-points) on 4 vCPUs (Intel Xeon), summing to 76 s.", "Together these used 48 vCPU-minutes."]}}